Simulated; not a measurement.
{"film": "amorphous In–Ga–Zn oxide (In:Ga:Zn = 1:3:6)", "defect": "one H in an oxygen vacancy", "series": "Single H atoms in oxygen vacancies in amorphous In–Ga–Zn oxide (In:Ga:Zn = 1:3:6), from site to site", "method": "Plane-wave PAW DFT in our DFT code, at the one k-point (¼, ¼, ¼) and at the film's own fixed lattice. r²SCAN found the structures, with the middle of a smooth cutoff at 330 eV in the searches and then at 540 eV. HSE06, DD-PBE0 and HISS are single points at those structures, at 510 eV. DD-PBE0 has 1/ε∞ = 0.288 of exact exchange, by the film's calculated ε∞, and HISS is a double range-separated hybrid. An even number of electrons was relaxed without spin, and then tested for a lower magnetic state in r²SCAN, but in the hybrids only at saddles with a narrow gap. \"HSE06, relaxed\" is no single point, but has each structure converged again in HSE06. At each charge DFT relaxed starting structures about the site, and for a full shell that stayed there a learned potential proposed more. The lowest form at the site was taken, which needn't be the lowest in the cell. Where hops were searched, it then settled, step by step, into any lower minimum that it reaches with its electrons kept, either over less than 0.2 eV or, if that minimum is no hop away, by a way no higher than its lowest hop. Values are for the settled form unless they say otherwise. Only forms with the H on metal were searched, and a hydroxyl beside trapped electrons may lie lower. Further electrons count as the defect's if a metal within 4.2 Å of the H has a good share of them, so their trap may be a new bond beside it. Some starts at −1 moved metals or an O by 1 to 3 Å to make room for one, and how fast such a form arises is unknown. The learned potential followed up only the first round of those starts, and only where that gave a new or lower form. A hop moves an O or H by over 1.5 Å to another site, or changes what an H is bonded to. It keeps any trapped electrons at every minimum and saddle on its way, and in r²SCAN has a barrier back of at least 0.15 eV. Its barrier is r²SCAN's highest saddle over the start, with no zero-point energy or correction for images. Where it has several, those within 0.1 eV of that one were tested too, and some lower ones, as where its prefactor is large. Its rate adds the waiting time over any of them that lengthens the wait by a quarter or more in some method. An untested one may still be the slowest. A rate is along that one way, and counts no time in any minimum but the start. A hop's end may fall further. A single hop may be undone, so these aren't the activation energies of diffusion. Climbing-image nudged elastic bands (NEBs) ran towards the likeliest neighbouring minima. A saddle was sought at each hump, and any that converged was relaxed down both sides, until saddles, or NEBs with no hump, joined the two ends, or a few rounds had run. The lowest hops found are given, with each sort of end in turn. Rates are from harmonic transition-state theory with quantum modes and no thermal expansion, times Skodje and Truhlar's tunnelling factor for a parabolic barrier. A prefactor is one saddle's rate divided by exp(−barrier/kT), so it includes the zero-point energy, which the barrier leaves out. Every method's rate has r²SCAN's prefactor, in which any other mode within 15 cm⁻¹ of zero counts as 15. The modes are the whole cell's, at the lower cutoff. Structures and charges are r²SCAN's. In, Ga and Zn count as bonded to O within 2.65, 2.35 and 2.5 Å, and to H within 2.45, 2.2 and 2.25. A bond to O is broken or made if it passes that by 0.15 Å on both sides. Coordinates are in Å from the O, the vacant site, the H or the middle of two H.", "film's_making": "The film is modelled by 8 cubic, periodic and stoichiometric cells of 154 atoms, with no surface and no hydrogen of their own. A learned potential cooled each from a melt, at 10 K/ps from 1,900 to 700 K, at no pressure. r²SCAN relaxed the cells to zero pressure, though a cube keeps a shear stress of about 1 GPa, and aged them: it put a vacancy (neutral, and +2) or a proton at each O, or a hydride beside each metal atom, relaxed, undid that and relaxed again, and kept any form that was over 0.04 eV lower with no O–O or metal–metal bond. A wider search can still find lower ones. A sputtered or ALD film isn't made so, and its structure may differ.", "known_errors": "At 34 sites r²SCAN's search was repeated with twice the effort and another seed. Of their 50 lowest barriers, 37 stayed within 0.05 eV. The rest moved by a median of 24%, and three several-fold, mostly as the defect began in another form. At the full cutoff and with opposite finite differences, 12 hops' r²SCAN prefactors moved by 0.08 of a decade (root mean square; 20%), but the harmonic approximation itself wasn't tested. Converged again in cells eight times as large, in r²SCAN at the lower cutoff, 61 barriers moved by 0.10 eV (root mean square; 12% of their mean), and most where the defect rearranges the film widely. Nine more had saddles whose filled level lay over r²SCAN's conduction edge or within 0.3 eV of it, and at least four of those ionised. Even with their electrons kept at the defect, the nine fell by 25% on average (17% in HSE06 at those structures), and two by over 75%. At the same structures, 31 r²SCAN barriers differed in VASP by 0.05 eV (root mean square; 6%). Against the RPA at the same structures, 36 barriers of defects with H were on average 12% lower in r²SCAN, and 7 to 8% in HSE06 and DD-PBE0, while HISS's scattered by 12%. For 24 of bare vacancies, the root mean square difference was 5% in HSE06 and DD-PBE0, 10% in r²SCAN and 14% in HISS.", "lab_check": "We found no measured barrier or rate that is known to be this defect's, so these values are unchecked. Models of films' anneals and transistors' drift that were built on like calculations have missed their tests against measurements.", "cell": {"atoms": "In7 Ga21 Zn42 O84", "side_Å": 12.48, "film's_density_g/cm³": 5.44}, "site": "cell 8, site 78 (GaZn3), an O that was chosen at random, apart from its cell's others", "charges": [{"charge": "+1", "start": {"vacant_O_site_in_the_perfect_film": {"its_metals_(and_how_many_O_each_has)": "Ga at 1.85 Å (4 O), Zn at 2.00 Å (4 O), Zn at 2.03 Å (4 O), Zn at 2.06 Å (5 O)", "Bader_charge_e": -1.31, "electron's_potential_energy_over_the_mean_at_O_eV": -0.0}, "hydrogen_is": "H on metal", "hydrogen": [{"nearest_O_Å": 2.619, "its_metals": "Ga at 1.64 Å (3 O), Zn at 2.11 Å (3 O)", "Bader_charge_e": -0.45}]}, "search": "51 relaxations at neighbouring places, 41 NEBs and 44 saddles", "hops": [{"hop": "from H on metal to a hydroxyl", "saddles_on_the_way": 1, "H_moves_Å": [2.43], "film's_change": {"furthest_move": "Zn by 0.50 Å"}, "saddle": {"its_unstable_mode_moves_most": "H", "hydrogen": [{"nearest_O_Å": 1.273, "next_O_Å": 2.75, "between_those_O_Å": 3.63, "nearest_O's_metals": "Ga at 1.91 Å (4 O), Zn at 1.99 Å (4 O), Zn at 2.02 Å (4 O)", "Bader_charge_e": 0.15}], "atoms_within_3.5_Å_of_the_moving_H_xyz": "H 0.00 0.00 0.00; O -0.11 1.20 0.42; Ga 0.43 -1.38 -1.03; Zn -0.76 0.51 2.17; Ga -1.45 1.74 -0.83; O 2.32 -1.10 -0.98; Zn 1.52 2.38 0.66; O -2.52 0.32 -1.48; O -0.22 -0.92 -2.83; O -2.58 0.00 1.68; O 0.63 -0.57 3.04; O -0.60 2.35 -2.37; O 0.49 -3.25 -1.05; Zn -2.88 -1.68 0.92", "imaginary_wavenumber_cm⁻¹": 1130}, "end": {"hydrogen_is": "a hydroxyl", "hydrogen": [{"nearest_O_Å": 0.993, "next_O_Å": 1.9, "between_those_O_Å": 2.89, "nearest_O's_metals": "Ga at 1.98 Å (4 O), Zn at 2.07 Å (4 O), Zn at 2.09 Å (4 O)", "Bader_charge_e": 0.61}], "trapped_electrons": {"of_the_highest_filled_level": "Ga with 3 O has 22% (and gains 0.78 e), Zn with 3 O has 14% (and gains 0.30 e), Zn with 4 O has 6% (and gains 0.14 e)", "closest_of_those_metals": "Zn–Zn at 2.64 Å, against 2.86 in the perfect film"}}, "end_over_the_start_eV": {"r²SCAN": 0.76, "HSE06": 0.74, "DD-PBE0": 0.8, "HISS": 1.01, "HSE06, relaxed": 0.74}, "barrier_eV": {"r²SCAN": 1.29, "HSE06": 1.47, "DD-PBE0": 1.55, "HISS": 1.82, "HSE06, relaxed": 1.47}, "barrier's_range_across_methods": {"eV": 0.53, "percent_of_their_mean": 35}, "zero-point_change_eV": -0.1, "rates": {"100 °C": {"prefactor_THz": 670.0, "log10_of_the_rate_per_second": {"r²SCAN": -2.5, "HSE06": -5.1, "DD-PBE0": -6.2, "HISS": -9.7, "HSE06, relaxed": -5.1}, "range_in_decades": 7.2, "H's_rate_over_D's": 2.8}, "250 °C": {"prefactor_THz": 240.0, "log10_of_the_rate_per_second": {"r²SCAN": 2.0, "HSE06": 0.2, "DD-PBE0": -0.6, "HISS": -3.1, "HSE06, relaxed": 0.2}, "range_in_decades": 5.1, "H's_rate_over_D's": 1.9}, "400 °C": {"prefactor_THz": 160.0, "log10_of_the_rate_per_second": {"r²SCAN": 4.6, "HSE06": 3.2, "DD-PBE0": 2.6, "HISS": 0.6, "HSE06, relaxed": 3.2}, "range_in_decades": 4.0, "H's_rate_over_D's": 1.7}}}, {"hop": "H moves among the metals", "saddles_on_the_way": 5, "H_moves_Å": [3.25], "film's_change": {"furthest_move": "O by 1.99 Å", "move_over_0.5_Å": "9 O and 3 Zn", "bonds_broken": "7 Zn–O", "bonds_made": "1 In–O, 2 Ga–O and 8 Zn–O"}, "saddle": {"its_unstable_mode_moves_most": "H", "hydrogen": [{"nearest_O_Å": 2.511, "its_metals": "Zn at 1.61 Å (3 O), Zn at 2.15 Å (4 O)", "Bader_charge_e": -0.41}], "atoms_within_3.5_Å_of_the_moving_H_xyz": "H 0.00 0.00 0.00; Zn 1.41 -0.56 0.53; Zn -1.63 -1.00 0.98; Zn -0.75 1.69 1.28; O -0.85 0.11 2.36; O -2.27 1.10 0.27; O -0.64 1.15 -2.41; O 1.04 -2.63 0.20; O 2.72 0.58 -0.64; Zn 0.76 -2.32 -1.69; O -1.33 -1.70 -2.36; Zn -2.34 1.54 -1.58; O 2.54 -0.10 2.09", "imaginary_wavenumber_cm⁻¹": 229}, "end": {"hydrogen_is": "H on metal", "hydrogen": [{"nearest_O_Å": 2.587, "its_metals": "Zn at 1.66 Å (3 O), Zn at 1.88 Å (4 O), Zn at 2.09 Å (4 O)", "Bader_charge_e": -0.43}]}, "end_over_the_start_eV": {"r²SCAN": 1.09, "HSE06": 1.13, "DD-PBE0": 1.16, "HISS": 1.26, "HSE06, relaxed": 1.13}, "barrier_eV": {"r²SCAN": 1.45, "HSE06": 1.51, "DD-PBE0": 1.54, "HISS": 1.62, "HSE06, relaxed": 1.51}, "barrier's_range_across_methods": {"eV": 0.18, "percent_of_their_mean": 12}, "zero-point_change_eV": -0.06, "rates": {"100 °C": {"prefactor_THz": 180.0, "log10_of_the_rate_per_second": {"r²SCAN": -5.3, "HSE06": -6.2, "DD-PBE0": -6.5, "HISS": -7.7, "HSE06, relaxed": -6.2}, "range_in_decades": 2.4, "H's_rate_over_D's": 1.2}, "250 °C": {"prefactor_THz": 160.0, "log10_of_the_rate_per_second": {"r²SCAN": 0.2, "HSE06": -0.4, "DD-PBE0": -0.6, "HISS": -1.5, "HSE06, relaxed": -0.4}, "range_in_decades": 1.7, "H's_rate_over_D's": 1.2}, "400 °C": {"prefactor_THz": 150.0, "log10_of_the_rate_per_second": {"r²SCAN": 3.3, "HSE06": 2.8, "DD-PBE0": 2.6, "HISS": 2.0, "HSE06, relaxed": 2.8}, "range_in_decades": 1.3, "H's_rate_over_D's": 1.2}}}, {"hop": "H moves among the metals", "saddles_on_the_way": 2, "H_moves_Å": [3.26], "film's_change": {"furthest_move": "O by 0.93 Å", "move_over_0.5_Å": "7 O, 2 Ga and 2 Zn", "bonds_broken": "1 Ga–O and 3 Zn–O", "bonds_made": "2 Ga–O and 3 Zn–O"}, "saddle": {"its_unstable_mode_moves_most": "H", "hydrogen": [{"nearest_O_Å": 2.435, "its_metals": "Zn at 1.84 Å (3 O), Zn at 2.08 Å (4 O), Zn at 2.17 Å (3 O)", "Bader_charge_e": -0.48}], "atoms_within_3.5_Å_of_the_moving_H_xyz": "H 0.00 0.00 0.00; Zn 0.79 0.81 1.45; Zn 1.93 -0.57 -0.53; Zn -1.90 0.87 0.58; Ga -0.81 -0.14 -2.15; O 1.00 -0.02 -2.22; O -1.45 1.53 -1.22; O -1.11 0.20 2.18; O 2.25 -0.40 1.37; O -1.01 -1.96 -1.77; O 0.31 2.67 1.31; Ga -1.11 -1.65 2.35; Zn 0.01 3.11 -0.52; O -1.07 -2.82 0.94", "imaginary_wavenumber_cm⁻¹": 132}, "end": {"hydrogen_is": "H on metal", "hydrogen": [{"nearest_O_Å": 2.482, "its_metals": "Zn at 1.60 Å (3 O), Zn at 1.76 Å (3 O)", "Bader_charge_e": -0.42}]}, "end_over_the_start_eV": {"r²SCAN": 1.1, "HSE06": 1.23, "DD-PBE0": 1.26, "HISS": 1.32, "HSE06, relaxed": 1.2}, "barrier_eV": {"r²SCAN": 1.55, "HSE06": 1.68, "DD-PBE0": 1.73, "HISS": 1.89, "HSE06, relaxed": 1.68}, "barrier's_range_across_methods": {"eV": 0.33, "percent_of_their_mean": 20}, "zero-point_change_eV": -0.07, "rates": {"100 °C": {"prefactor_THz": 14.0, "log10_of_the_rate_per_second": {"r²SCAN": -7.8, "HSE06": -9.5, "DD-PBE0": -10.2, "HISS": -12.3, "HSE06, relaxed": -9.5}, "range_in_decades": 4.5, "H's_rate_over_D's": 1.3}, "250 °C": {"prefactor_THz": 10.0, "log10_of_the_rate_per_second": {"r²SCAN": -2.0, "HSE06": -3.2, "DD-PBE0": -3.6, "HISS": -5.2, "HSE06, relaxed": -3.1}, "range_in_decades": 3.2, "H's_rate_over_D's": 1.2}, "400 °C": {"prefactor_THz": 8.6, "log10_of_the_rate_per_second": {"r²SCAN": 1.3, "HSE06": 0.4, "DD-PBE0": 0.0, "HISS": -1.2, "HSE06, relaxed": 0.4}, "range_in_decades": 2.5, "H's_rate_over_D's": 1.1}}}]}], "note_on_the_runs": "A run of rough relaxations has up to four, with the time of all and the steps of the longest.", "run_times": ["rough r²SCAN relaxations of a search, in our DFT code, 18 runs (154 atoms): 218 to 533 s each on 8 vCPUs (AMD EPYC, Intel Xeon).", "rough r²SCAN bands, with their saddles and descents, in our DFT code, 41 runs (154 atoms): 80 to 1,285 s each on 8 vCPUs (AMD EPYC, Intel Xeon).", "r²SCAN saddle search and single point, in our DFT code, 3 runs (154 atoms): 175 to 379 s each on 8 vCPUs (AMD EPYC, Intel Xeon).", "single points in HSE06, DD-PBE0, HISS, with the search for lower states, in our DFT code, 4 runs (154 atoms): 39 to 56 s each on one H100.", "HSE06 saddle search and single point, in our DFT code (154 atoms): 28 s on one H100.", "r²SCAN relaxation and single point, in our DFT code, 3 runs (154 atoms): 136 to 279 s each on 8 vCPUs (AMD EPYC, Intel Xeon).", "HSE06 relaxation and single point, in our DFT code (154 atoms): 23 s on one H100.", "the whole cell's rough r²SCAN force constants, by finite differences, in our DFT code, 3 runs (154 atoms): 8,561 to 51,664 s each on 4 vCPUs (AMD EPYC, Intel Xeon).", "single points in HSE06, DD-PBE0, HISS, with the search for lower states, in our DFT code, 2 runs (154 atoms): 2,150 to 4,328 s each on 16 vCPUs (Intel Xeon).", "HSE06 saddle search and single point, in our DFT code, 2 runs (154 atoms): 556 to 1,908 s each on 16 vCPUs (AMD EPYC, Intel Xeon).", "HSE06 relaxation and single point, in our DFT code, 2 runs (154 atoms): 1,191 to 1,215 s each on 16 vCPUs (Intel Xeon).", "the whole cell's rough r²SCAN force constants, by finite differences, in our DFT code (154 atoms): 179 s on one H100."]}